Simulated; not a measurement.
{"formula": "MgCu2Ga", "space_group": "P6_3/mmc", "property": "plasma frequency and Fermi velocity", "method": {"name": "r²SCAN", "program": "The DFT code and BoltzTraP2 26.3.1", "known_error": "In our tests on 28 metals, its plasma frequencies missed the measured ones by 13% in the median and were mostly too high, most of all in the magnets Fe and FeSn, at 1.7 and 2.6 times the measured."}, "notes": ["BoltzTraP2 interpolated the bands from 364 irreducible k-points. The sums over the Fermi surface are at 300 K, without spin–orbit coupling. The plasma frequency is Drude's, unscreened. All electrons are taken to have one mean free path λ, which isn't calculated. Correlations that make electrons heavier are left out."], "caution": "The crystal's structure or ground state is in some doubt; see the notes after the results.", "values": {"plasma_frequency_eV": 7.13, "rms_fermi_velocity_1e5_m_per_s": 10.8, "resistivity_times_mean_free_path_1e-16_ohm_m2": 10.7, "lowest_plasma_frequency_eV": 5.55, "highest_plasma_frequency_eV": 7.8, "resistivity_times_mean_free_path_along_best_axis_1e-16_ohm_m2": 9.21, "resistivity_times_mean_free_path_along_worst_axis_1e-16_ohm_m2": 16.1}, "structure": {"cell": {"a": 4.133, "c": 7.926}, "sites": [["Mg", "2c", "1/3", "2/3", 0.25], ["Cu", "4f", "1/3", "2/3", 0.5832], ["Ga", "2a", 0, 0, 0]], "relaxed_in": "r²SCAN", "starting_structure": "a guess, made by putting other elements into another crystal's structure, and relaxing or resizing it with learned potentials"}, "ground_state": {"method": "r²SCAN", "program": "dft", "energy_above_hull_meV_per_atom": 29, "magnetic_order": "none"}, "notes_on_the_results": {"notes": ["The plasma frequency is 7.80 eV in the ab plane and 5.55 along c, with a root mean square of 7.13. On their own k-mesh, these sums have 0.25 states per eV and atom at the Fermi level.", "The resistivity times λ is 9.21 × 10⁻¹⁶ Ω m² in the ab plane and 16.1 along c, with a harmonic mean of 10.7.", "The remaining notes are on the crystal's structure and ground state.", "Learned potentials relaxed some other structures of this formula and put them higher, and DFT didn't calculate them, so one may still be lower."]}, "run_times": {"this_property": ["r²SCAN single point with band energies, 2 runs (8 atoms, 500 k-points): 15 s (bands at 64 k-points) and 20 s (bands at 150 k-points) on 4 vCPUs.", "r²SCAN single point with band energies, 3 runs (8 atoms, 500 k-points): from 8 s (bands at 364 k-points) to 10 s (bands at 320 k-points) on 16 vCPUs (AMD EPYC), summing to 28 s.", "BoltzTraP2, band interpolation and Boltzmann transport, 3 runs (8 atoms, 6 bands): from 15 s (64 irreducible k-points) to 22 s (364 irreducible k-points) on 4 vCPUs (Intel Xeon), summing to 52 s.", "Together these used 13 vCPU-minutes."]}}